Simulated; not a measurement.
{"material": "amorphous Si₁₇Se₆₈.₁Te₁₄.₉", "family": "chalcogenide glasses", "design": {"Ge": 0, "As": 0, "Sb": 0, "Si": 17, "Ga": 0, "chalcogens": {"Se": 82, "Te": 18}}, "nominal_atomic_percent": {"Si": 17, "Se": 68.06, "Te": 14.94}, "method": "One small cell of this glass, which a learned potential quenched from the melt. r²SCAN-D3 in the DFT code relaxed the atoms without spin, in a cell whose volume the potential had set, and HSE06 was run on the result. A gap lies between a cell's highest filled and lowest empty levels at Γ. The gap without tail states leaves about four orbitals per hundred atoms out of each band. The formation energy is from the elements' crystals, with no correction. The quench is many orders of magnitude faster than any real melt's, and the glass has no hydrogen or pores, so a deposited film may be denser or lighter. This composition may crystallise or unmix when it is really melted. In tests r²SCAN-D3 lowered the potential's resting cells by 20 to 75 meV/atom, so the potential's structures are approximate.", "check_against_measurements": "None of these values has been checked against measurements.", "atoms_in_the_cell": {"Se": 55, "Si": 14, "Te": 12}, "shows_crystalline_order": false, "formation_energy_ev_per_atom": -0.163, "r2scan_gap_ev": 0.92, "r2scan_gap_without_tail_states_ev": 1.526, "hse06_gap_ev": 1.385, "hse06_gap_without_tail_states_ev": 2.074, "relaxation": {"converged": true, "steps": 35, "energy_change_ev": -3.162, "largest_force_left_ev_per_angstrom": 0.063}, "structure_from_the_learned_potential": {"cubic_cell_side_angstrom": 13.868, "positions_angstrom": {"Se": [[8.009, 10.168, 8.266], [5.673, 3.184, 5.64], [11.103, 11.022, 2.57], [1.307, 12.529, 12.602], [7.231, 6.341, 4.152], [10.338, 11.987, 5.958], [12.854, 3.771, 2.778], [2.261, 2.911, 4.32], [10.395, 4.906, 5.643], [6.474, 12.504, 1.775], [0.295, 3.665, 7.183], [7.22, 9.509, 0.908], [4.449, 6.878, 0.467], [6.587, 0.859, 10.971], [9.638, 13.007, 13.83], [9.455, 9.857, 11.906], [10.019, 0.811, 3.281], [8.119, 7.314, 0.667], [6.544, 7.401, 11.118], [0.251, 0.05, 6.686], [5.099, 12.621, 7.858], [9.411, 2.833, 9.828], [2.488, 10.139, 3.459], [9.836, 12.958, 10.029], [9.247, 11.213, 4.022], [1.564, 11.996, 6.963], [11.579, 6.981, 10.945], [1.154, 6.433, 12.325], [4.455, 9.075, 8.444], [13.4, 13.649, 4.413], [4.576, 9.026, 3.471], [7.254, 5.974, 7.642], [13.2, 2.153, 10.085], [13.045, 4.295, 9.161], [13.079, 13.853, 1.376], [2.649, 1.443, 1.189], [11.326, 1.558, 6.738], [4.081, 0.175, 4.35], [13.184, 9.727, 12.455], [2.764, 13.356, 2.508], [13.12, 13.663, 12.86], [3.819, 6.17, 5.879], [11.625, 7.805, 4.793], [6.659, 4.28, 13.037], [1.756, 9.843, 1.262], [2.721, 3.241, 7.994], [6.335, 11.348, 11.109], [12.129, 6.922, 0.854], [1.627, 6.09, 2.419], [0.416, 4.334, 13.171], [11.765, 10.347, 9.019], [0.15, 5.626, 5.861], [3.722, 10.469, 0.093], [9.773, 8.376, 6.174], [7.629, 0.558, 7.398]], "Si": [[11.213, 0.032, 5.048], [0.78, 4.601, 3.92], [5.981, 5.437, 5.825], [8.366, 0.784, 9.53], [3.524, 3.897, 5.967], [8.696, 6.368, 5.916], [6.423, 6.541, 13.247], [13.003, 7.457, 12.664], [13.675, 5.283, 1.293], [5.912, 10.786, 8.945], [8.462, 11.131, 10.281], [5.016, 8.965, 1.211], [10.937, 13.178, 1.818], [11.458, 9.268, 11.006]], "Te": [[5.304, 2.683, 9.685], [8.768, 1.533, 0.031], [2.842, 12.638, 9.088], [11.12, 2.186, 11.613], [9.056, 2.656, 6.349], [4.099, 8.01, 10.73], [2.973, 0.604, 12.649], [6.16, 12.518, 4.298], [6.342, 1.144, 1.323], [13.591, 8.77, 8.139], [13.391, 9.51, 5.512], [4.371, 3.976, 11.922]]}}, "structure_relaxed_by_dft": {"cubic_cell_side_angstrom": 13.868, "positions_angstrom": {"Se": [[7.54, 10.0, 8.326], [5.82, 3.123, 6.627], [11.957, 11.502, 1.88], [0.983, 12.154, 12.646], [7.138, 5.589, 4.134], [10.107, 11.952, 5.164], [13.526, 3.331, 3.087], [2.727, 3.241, 4.876], [10.717, 4.639, 5.022], [6.118, 12.679, 1.359], [0.297, 3.852, 7.463], [6.814, 9.723, 0.851], [4.508, 6.765, 0.604], [6.068, 0.928, 10.091], [9.482, 13.049, 13.591], [9.066, 9.888, 11.892], [10.48, 1.061, 2.845], [8.05, 7.685, 0.863], [6.246, 7.475, 11.243], [0.666, 0.266, 6.117], [4.848, 12.205, 7.373], [9.29, 2.7, 9.172], [3.542, 10.279, 4.52], [9.445, 13.006, 10.038], [9.873, 11.15, 2.959], [0.855, 12.531, 7.899], [10.832, 6.566, 11.311], [0.766, 6.299, 12.506], [3.753, 9.289, 9.17], [13.532, 13.066, 4.28], [4.755, 8.337, 3.888], [8.11, 6.118, 7.456], [13.064, 2.693, 10.276], [12.943, 4.829, 9.231], [12.758, 0.948, 0.164], [2.688, 1.001, 1.045], [11.448, 1.389, 6.387], [4.769, 0.691, 4.197], [12.644, 9.172, 12.714], [2.965, 13.647, 3.079], [13.108, 13.602, 12.029], [4.35, 6.306, 6.741], [11.97, 7.994, 4.308], [7.218, 4.553, 13.124], [1.819, 10.054, 2.996], [2.705, 3.592, 8.698], [6.067, 11.67, 11.043], [11.813, 6.008, 1.038], [1.41, 6.367, 2.739], [0.822, 4.16, 13.522], [11.345, 9.785, 9.136], [0.386, 5.806, 6.081], [3.157, 10.245, 1.027], [9.636, 8.193, 4.631], [7.871, 0.187, 6.806]], "Si": [[11.359, 13.818, 4.635], [1.094, 4.684, 4.236], [6.376, 5.352, 6.247], [8.139, 0.708, 8.954], [3.752, 4.116, 6.738], [9.083, 6.072, 5.332], [6.517, 6.719, 13.368], [12.466, 6.905, 12.905], [13.822, 5.012, 1.577], [5.48, 10.764, 9.017], [8.141, 11.158, 10.202], [4.844, 8.801, 1.643], [11.157, 13.534, 1.174], [10.975, 8.876, 11.16]], "Te": [[5.514, 3.431, 9.772], [8.645, 1.581, 13.635], [3.058, 13.428, 8.708], [10.666, 2.412, 11.326], [9.157, 2.426, 5.812], [3.879, 8.436, 11.562], [3.148, 13.523, 12.783], [6.8, 13.015, 3.767], [5.892, 1.099, 0.324], [13.394, 8.432, 8.326], [13.214, 9.573, 5.855], [4.882, 3.812, 12.456]]}}, "run_times": ["a learned potential's quench at 0.5 K/ps in LAMMPS, 4 melts to a run, 4 runs (400 to 401 atoms): 5,250 to 6,535 s each on 4 vCPUs (AMD EPYC).", "a learned potential's quench of 6 small cells in LAMMPS (81 atoms): 289 s on 4 vCPUs (AMD EPYC).", "r²SCAN-D3 relaxation, 6 runs (79 to 81 atoms): 166 to 1,282 s each on 16 vCPUs (AMD EPYC, Intel Xeon).", "r²SCAN-D3 single point, 6 runs (79 to 81 atoms): 9 to 15 s each on 16 vCPUs (AMD EPYC).", "HSE06 single point, 6 runs (79 to 81 atoms): 33 to 86 s each on 16 vCPUs (AMD EPYC, Intel Xeon)."]}